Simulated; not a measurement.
{"series": "On LaF₃(0001), one La atom takes one PEt₃ after another", "what_changes": "their number", "about": "These values are gathered from the members' own records, and the series may have further members that aren't given here. A pair of members is compared in the methods that have both. The methods disagree on it if two put it in opposite orders, each by more than any stated margin, and it's otherwise too close to tell if one is within that margin. Signs are counted likewise. A percentage is null where the mean size is within the margin. Agreement between methods doesn't show that they're right.", "quantities": [{"quantity": "the energy of the whole removal from this site, in eV", "methods_and_checks": ["A model of a step in thermal atomic layer etching. Materials and reagents are varied systematically, so this pair needn't be a known or workable etch. Each value is the energy of its equation's right side less the left, so a large positive one is a very unfavourable step. What isn't in square brackets is a gas. Each gas is the one written molecule, though some would condense or form dimers, as those of Al and Ga do strongly. Plane-wave PAW DFT, with no zero-point terms. Learned potentials proposed the structures, r²SCAN+rVV10 converged them, and any other method is a single point on those. RPBE has no dispersion term, so can put a state that dispersion binds, as it does a large adsorbed molecule, far too high. This sort of step hasn't been checked against measurements on surfaces. With two or more ligands on the atom, one search alone can miss a far lower form. "], "members": [{"member": "1", "note": "[surface] + PEt₃ → [vacancy] + LaF₃(PEt₃).", "r²SCAN+rVV10": 5.33, "HSE06-D3(BJ)": 4.81, "rev-vdW-DF2": 4.41, "RPBE": 2.34, "ωB97M-V": 5.53}, {"member": "2", "note": "[surface] + 2 PEt₃ → [vacancy] + LaF₃(PEt₃)₂.", "r²SCAN+rVV10": 4.55, "HSE06-D3(BJ)": 4.01, "rev-vdW-DF2": 3.73, "RPBE": 2.21, "ωB97M-V": 4.75}], "agreement": {"margin": 0.03, "all methods but RPBE": {"on_each_member's_sign": {"agree": 2, "disagree": 0}, "on_each_pair's_order": {"agree": 1, "disagree": 0}}, "all methods": {"on_each_member's_sign": {"agree": 2, "disagree": 0}, "on_each_pair's_order": {"agree": 1, "disagree": 0}}, "HSE06-D3(BJ) against r²SCAN+rVV10": {"on_each_member's_sign": {"agree": 2, "disagree": 0}, "on_each_pair's_order": {"agree": 1, "disagree": 0}, "mean_difference": -0.53, "mean_absolute_difference_as_percent_of_the_mean_size": 10.7, "mean_absolute_difference_in_changes_between_members_as_percent_of_their_mean_size": 2.6}, "rev-vdW-DF2 against r²SCAN+rVV10": {"on_each_member's_sign": {"agree": 2, "disagree": 0}, "on_each_pair's_order": {"agree": 1, "disagree": 0}, "mean_difference": -0.87, "mean_absolute_difference_as_percent_of_the_mean_size": 17.6, "mean_absolute_difference_in_changes_between_members_as_percent_of_their_mean_size": 12.8}, "ωB97M-V against r²SCAN+rVV10": {"on_each_member's_sign": {"agree": 2, "disagree": 0}, "on_each_pair's_order": {"agree": 1, "disagree": 0}, "mean_difference": 0.2, "mean_absolute_difference_as_percent_of_the_mean_size": 4.0, "mean_absolute_difference_in_changes_between_members_as_percent_of_their_mean_size": 0.0}, "RPBE against r²SCAN+rVV10": {"on_each_member's_sign": {"agree": 2, "disagree": 0}, "on_each_pair's_order": {"agree": 1, "disagree": 0}, "mean_difference": -2.67, "mean_absolute_difference_as_percent_of_the_mean_size": 53.9, "mean_absolute_difference_in_changes_between_members_as_percent_of_their_mean_size": 83.3}}}, {"quantity": "the energy of the whole removal from the bulk crystal, in eV", "methods_and_checks": ["A model of a step in thermal atomic layer etching. Materials and reagents are varied systematically, so this pair needn't be a known or workable etch. Each value is the energy of its equation's right side less the left, so a large positive one is a very unfavourable step. What isn't in square brackets is a gas. Each gas is the one written molecule, though some would condense or form dimers, as those of Al and Ga do strongly. Plane-wave PAW DFT, with no zero-point terms. Learned potentials proposed the structures, r²SCAN+rVV10 converged them, and any other method is a single point on those. RPBE has no dispersion term, so can put a state that dispersion binds, as it does a large adsorbed molecule, far too high. This sort of step hasn't been checked against measurements on surfaces. With two or more ligands on the atom, one search alone can miss a far lower form. "], "members": [{"member": "1", "note": "[La's share of the crystal] + PEt₃ → LaF₃(PEt₃).", "r²SCAN+rVV10": 3.6, "HSE06-D3(BJ)": 3.34, "rev-vdW-DF2": 3.02, "RPBE": 1.68, "ωB97M-V": 3.77}, {"member": "2", "note": "[La's share of the crystal] + 2 PEt₃ → LaF₃(PEt₃)₂.", "r²SCAN+rVV10": 2.81, "HSE06-D3(BJ)": 2.54, "rev-vdW-DF2": 2.34, "RPBE": 1.55, "ωB97M-V": 2.98}], "agreement": {"margin": 0.03, "all methods but RPBE": {"on_each_member's_sign": {"agree": 2, "disagree": 0}, "on_each_pair's_order": {"agree": 1, "disagree": 0}}, "all methods": {"on_each_member's_sign": {"agree": 2, "disagree": 0}, "on_each_pair's_order": {"agree": 1, "disagree": 0}}, "HSE06-D3(BJ) against r²SCAN+rVV10": {"on_each_member's_sign": {"agree": 2, "disagree": 0}, "on_each_pair's_order": {"agree": 1, "disagree": 0}, "mean_difference": -0.265, "mean_absolute_difference_as_percent_of_the_mean_size": 8.3, "mean_absolute_difference_in_changes_between_members_as_percent_of_their_mean_size": 1.3}, "rev-vdW-DF2 against r²SCAN+rVV10": {"on_each_member's_sign": {"agree": 2, "disagree": 0}, "on_each_pair's_order": {"agree": 1, "disagree": 0}, "mean_difference": -0.525, "mean_absolute_difference_as_percent_of_the_mean_size": 16.4, "mean_absolute_difference_in_changes_between_members_as_percent_of_their_mean_size": 13.9}, "ωB97M-V against r²SCAN+rVV10": {"on_each_member's_sign": {"agree": 2, "disagree": 0}, "on_each_pair's_order": {"agree": 1, "disagree": 0}, "mean_difference": 0.17, "mean_absolute_difference_as_percent_of_the_mean_size": 5.3, "mean_absolute_difference_in_changes_between_members_as_percent_of_their_mean_size": 0.0}, "RPBE against r²SCAN+rVV10": {"on_each_member's_sign": {"agree": 2, "disagree": 0}, "on_each_pair's_order": {"agree": 1, "disagree": 0}, "mean_difference": -1.59, "mean_absolute_difference_as_percent_of_the_mean_size": 49.6, "mean_absolute_difference_in_changes_between_members_as_percent_of_their_mean_size": 83.5}}}]}